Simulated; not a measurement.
{"property": "nucleation of a metal on a surface: a small cluster, flat against heaped", "metal": "Sn", "atoms": 6, "substrate": "monolayer MoS₂", "series": ["Sn clusters on monolayer MoS₂, by the number of atoms", "Clusters of 6 atoms on monolayer MoS₂, by the metal", "Clusters of 6 Sn atoms, by the substrate"], "slab": "It's one free-standing layer. Its cell has 48 atoms.", "method": "Plane-wave PAW DFT in our DFT code, with a dipole correction, a 2×2 k-mesh and 0.03 eV of Gaussian smearing, from which the energies are extrapolated to none. r²SCAN+rVV10 (cutoff 450 eV) chose the structures. PBEsol (420 eV) and rev-vdW-DF2 (420 eV) relaxed those again wherever they give a value, with no wider search. Each of these has its own lattice constant. HSE06+D3(BJ) (420 eV) gives single points on r²SCAN+rVV10's structures. In our DFT code each final energy had a search for lower electronic states with collinear spins, which doesn't try every magnetic order. There is no spin–orbit, zero-point or thermal term, and no vibrations were calculated. The free atom is in each method's lowest state, which needn't be the real atom's.", "search": "The learned potentials PET-MAD-S v1.6.0 and PET-OMat-S v1.0.0 (with D3) and a third one relaxed 510 random, grown and altered starts, and any that split or came within 4.3 Å of its periodic image was dropped. r²SCAN+rVV10 at 450 eV on a 1×1 k-mesh shifted off Γ began to relax 24 of their low structures, and went on with 7, of which 4 had the full settings. A potential also chose some of the relaxations' steps, but every structure here ends on DFT's own forces (at most 0.06 eV/Å, or 0.08 in the other relaxed methods).", "definitions": "A cluster is heaped if an atom sits on top of others, or stands over 1.2 Å above one and clearly further from the slab, so an upright one counts. Any other is called flat, and can be tilted, puckered or even three-dimensional. Either may be a saddle. One under which a bond of the slab has parted counts apart, as reacted. Reactions, alloying and defects weren't searched for. But for their difference, the energies are of the lower of flat and heaped, and a positive binding is a gain.", "known_errors": "This method missed our own marks against measurements. In r²SCAN+rVV10, dimers' binding on metals had a median error of 47% (0.09 eV; always guessing the measured median gives 34%), too strong in 6 of 14, with the right sign in 10 of 11 changes over 0.1 eV. Lone atoms' binding, nearly all on metals, had a median error of 26% (0.53 eV; always guessing the measured median gives 15%), too strong in 21 of 26, with the right sign in 48 of 62 changes over 0.1 eV. Whether the flat cluster of six is the lower gave the observed wetting in 50 of 59 pairs, and wrongly said 'wets' in 9 and 'does not wet' in 0, while guessing that metals alone are wetted gets 50. No nitride, silica or passivated face was among these. A search of twice the effort from another seed, on 25 random pairs of this sort, ended over 0.1 eV lower for 8 of 129 structures and as much higher for 1 (by at most 1.2 eV, or 11% of that one's binding against free atoms). It found 6 forms that the first hadn't, and missed 3. With a denser mesh (and a metal one layer thicker) or a wider sheet, the binding per atom of 12 clusters of four against free atoms moved by at most 0.09 eV (2%). Heaped less flat moved by at most 0.11 eV (10% of its mean size), but for one case whose new search missed the lowest heap, by 2.0 eV.", "doubts": ["Some of these results are doubtful; see the notes after them."], "energies_eV": {"heaped less flat, for the whole cluster (positive if flat is lower)": {"r²SCAN+rVV10": -1.23, "PBEsol": -1.4, "rev-vdW-DF2": -1.14, "HSE06+D3(BJ)": -0.79}, "binding per atom, against lone adatoms": {"r²SCAN+rVV10": 1.61, "PBEsol": 1.77, "rev-vdW-DF2": 1.57, "HSE06+D3(BJ)": 1.5}, "binding of the last atom, against a lone adatom": {"r²SCAN+rVV10": 2.3, "PBEsol": 2.52, "rev-vdW-DF2": 2.2}, "binding per atom, against free atoms": {"r²SCAN+rVV10": 2.79, "PBEsol": 2.97, "rev-vdW-DF2": 2.78, "HSE06+D3(BJ)": 2.86}, "binding against two clusters, of 4 and 2 atoms": {"r²SCAN+rVV10": 2.75, "PBEsol": 2.91, "rev-vdW-DF2": 2.41, "HSE06+D3(BJ)": 2.18}, "binding against two clusters, of 3 and 3 atoms": {"r²SCAN+rVV10": 2.89, "PBEsol": 2.97, "rev-vdW-DF2": 2.62}}, "agreement_on_the_sign": {"heaped less flat, for the whole cluster (positive if flat is lower)": "all 4 methods agree", "binding per atom, against lone adatoms": "all 4 methods agree"}, "structures_in_r²SCAN+rVV10": {"surface_cell_ang": [[12.69, 0.0], [6.34, 10.99]], "flat": {"shape": "planar", "raised_atoms": 0, "distances_between_neighbours_ang": [2.83, 2.83, 2.83, 2.83, 2.83, 2.83, 3.1, 3.1, 3.11], "each_atom's_nearest_in_the_slab_ang": ["S 3.11", "S 3.12", "S 3.09", "S 3.10", "S 3.08", "S 3.11"], "heights_over_the_clean_slab's_highest_atom_but_H_ang": [3.09, 3.12, 3.09, 3.08, 3.08, 3.08], "largest_move_of_a_slab_atom_but_H_ang": 0.01, "bader_charge_e": 0.67, "atoms'_Hirshfeld_moments_muB": [0.3, 0.1, 0.1, 0.3, 0.1, 0.3], "moment_of_the_cell_muB": 2.0, "highest_filled_and_lowest_empty_level_on_the_mesh_from_the_vacuum_eV": [-4.44, -4.15], "binding_within_the_cluster_lifted_off_and_frozen_eV": 14.21, "binding_of_that_frozen_cluster_to_the_slab_eV": 1.31, "distance_to_its_periodic_image_ang": 7.0, "atoms_from_its_middle_ang": ["Sn 2.84 1.61 0.00", "Sn -1.55 -0.88 0.03", "Sn 0.01 1.79 0.00", "Sn -0.03 -3.26 -0.01", "Sn 1.55 -0.91 -0.01", "Sn -2.82 1.65 -0.01"], "nearest_slab_atoms_ang": ["S 1.59 -0.92 -3.09", "S 0.00 1.84 -3.09", "S 0.00 -3.66 -3.09", "S -3.17 1.84 -3.09", "S 3.18 1.84 -3.09", "S -1.59 -0.92 -3.09"]}, "heaped": {"shape": "three-dimensional", "raised_atoms": 3, "distances_between_neighbours_ang": [2.88, 2.88, 2.89, 2.89, 2.9, 2.91, 2.91, 2.91, 3.29, 3.3, 3.33, 3.34, 3.4], "each_atom's_nearest_in_the_slab_ang": ["S 3.52", "S 3.60", "S 3.40", "S 5.72", "S 5.87", "S 5.84"], "heights_over_the_clean_slab's_highest_atom_but_H_ang": [3.22, 3.28, 3.26, 5.64, 5.64, 5.65], "largest_move_of_a_slab_atom_but_H_ang": 0.02, "bader_charge_e": 0.2, "atoms'_Hirshfeld_moments_muB": [0.0, 0.0, 0.0, 0.0, 0.0, 0.0], "moment_of_the_cell_muB": 0.0, "highest_filled_and_lowest_empty_level_on_the_mesh_from_the_vacuum_eV": [-5.24, -4.03], "binding_within_the_cluster_lifted_off_and_frozen_eV": 16.06, "binding_of_that_frozen_cluster_to_the_slab_eV": 0.7, "distance_to_its_periodic_image_ang": 9.2, "atoms_from_its_middle_ang": ["Sn 0.52 1.93 -1.23", "Sn -1.17 -0.43 -1.16", "Sn 1.65 -1.15 -1.19", "Sn -1.65 1.17 1.19", "Sn 1.13 0.44 1.19", "Sn -0.48 -1.95 1.20"], "nearest_slab_atoms_ang": ["S 0.74 -1.16 -4.46", "S -0.86 1.60 -4.45", "S -2.44 -1.16 -4.45", "S 2.32 1.59 -4.44"]}}, "states_in_HSE06+D3(BJ)": {"flat": {"moment_of_the_cell_muB": 2.0, "highest_filled_and_lowest_empty_level_on_the_mesh_from_the_vacuum_eV": [-4.44, -3.97]}, "heaped": {"moment_of_the_cell_muB": 0.0, "highest_filled_and_lowest_empty_level_on_the_mesh_from_the_vacuum_eV": [-5.38, -3.9]}, "clean slab": {"band_edges_from_the_vacuum_on_a_3x3_mesh_through_Gamma_eV": [-6.38, -4.23]}, "D3's_part_of_heaped_less_flat_which_can_jump_with_coordination_eV": 1.04}, "lone_adatom": {"binding_against_the_free_atom_eV": {"r²SCAN+rVV10": 1.19, "PBEsol": 1.2, "rev-vdW-DF2": 1.21, "HSE06+D3(BJ)": 1.36}, "in_r²SCAN+rVV10": {"each_atom's_nearest_in_the_slab_ang": ["S 2.52"], "heights_over_the_clean_slab's_highest_atom_but_H_ang": [2.5], "largest_move_of_a_slab_atom_but_H_ang": 0.03, "bader_charge_e": 0.36, "atoms'_Hirshfeld_moments_muB": [1.3], "moment_of_the_cell_muB": 2.0, "highest_filled_and_lowest_empty_level_on_the_mesh_from_the_vacuum_eV": [-4.71, -3.98]}}, "free_atom's_unpaired_electrons": {"r²SCAN+rVV10": 2.0, "PBEsol": 2.0, "rev-vdW-DF2": 2.0, "HSE06+D3(BJ)": 2.0, "r²SCAN+rVV10 in VASP": 2.0}, "clean_slab_in_r²SCAN+rVV10": {"band_edges_from_the_vacuum_on_a_3x3_mesh_through_Gamma_eV": [-6.16, -4.39]}, "other_runs": "Those of the lone adatom, the clean slab and the other references are in this pair's record of two atoms, and each smaller cluster's in its own.", "notes_on_the_results": {"doubts": ["The program questioned the state or energy of the free atom in PBEsol (fractionally_occupied_shell) and the free atom in rev-vdW-DF2 (fractionally_occupied_shell)."]}, "run_times": ["relaxations with a learned potential, and not DFT, 5 runs (54 atoms): 1 to 6 s each on one shared H100.", "search for a cluster's structures on the learned potential PET-MAD-S v1.6.0 (54 atoms): 170 s on 8 vCPUs (Intel Xeon).", "search for a cluster's structures on the learned potential PET-OMat-S v1.0.0 (54 atoms): 243 s on 8 vCPUs (AMD EPYC).", "r²SCAN+rVV10 points of a first look at a cluster, in our DFT code, 7 runs (54 atoms): 102 to 178 s each on 8 vCPUs (AMD EPYC 9755).", "r²SCAN+rVV10 points of a first look at a cluster (first steps chosen on PET-MAD-S v1.6.0, corrected to them), in our DFT code, 12 runs (54 atoms): 103 to 231 s each on 8 vCPUs (AMD EPYC 9755, Intel Xeon).", "r²SCAN+rVV10 points of a first look at a cluster (first steps chosen on PET-OMat-S v1.0.0, corrected to them), in our DFT code, 5 runs (54 atoms): 113 to 202 s each on 8 vCPUs (AMD EPYC 9755, Intel Xeon).", "r²SCAN+rVV10 points that relax a cluster, in our DFT code (54 atoms): 48 s on 8 vCPUs (AMD EPYC 9755).", "r²SCAN+rVV10 points that relax a cluster (first steps chosen on PET-OMat-S v1.0.0, corrected to them), in our DFT code, 2 runs (54 atoms): 122 to 175 s each on 8 vCPUs (AMD EPYC 9755).", "r²SCAN+rVV10 points that relax a cluster (first steps chosen on PET-MAD-S v1.6.0, corrected to them), in our DFT code, 2 runs (54 atoms): 78 to 119 s each on 8 vCPUs (AMD EPYC 9755).", "r²SCAN+rVV10 points that relax a cluster, with the search for lower states, in our DFT code, 3 runs (54 atoms): 196 to 383 s each on 16 vCPUs (AMD EPYC, Intel Xeon, Intel Xeon 6975P-C).", "r²SCAN+rVV10 points that relax a cluster, with the search for lower states (first steps chosen on PET-MAD-S v1.6.0, corrected to them), in our DFT code (54 atoms): 306 s on 16 vCPUs (AMD EPYC).", "PBEsol points that relax a cluster, with the search for lower states (first steps chosen on PET-MAD-S v1.6.0, corrected to them), in our DFT code (54 atoms): 283 s on 16 vCPUs (AMD EPYC).", "rev-vdW-DF2 points that relax a cluster, with the search for lower states (first steps chosen on PET-MAD-S v1.6.0, corrected to them), in our DFT code (54 atoms): 523 s on 16 vCPUs (AMD EPYC).", "HSE06+D3(BJ) single point of a cluster on its slab, with the search for lower states, in our DFT code, 2 runs (54 atoms): 1,011 to 1,822 s each on 32 vCPUs (AMD EPYC 9755).", "r²SCAN+rVV10 single points of a cluster lifted off its slab, with the search for lower states, in our DFT code, 2 runs (6 atoms): 92 to 150 s each on 8 vCPUs (AMD EPYC 9755).", "PBEsol points that relax a cluster, with the search for lower states, in our DFT code (54 atoms): 56 s on 16 vCPUs (Intel Xeon).", "rev-vdW-DF2 points that relax a cluster, with the search for lower states, in our DFT code (54 atoms): 91 s on 16 vCPUs (Intel Xeon)."]}